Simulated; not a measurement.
{"material": "R3m BaTiO₃(11-20) on Pca2₁ HfO₂(110)", "family": "junctions of semiconductors and insulators", "design": {"substrate": "HfO2 Pca2_1", "film": "BaTiO3 R3m", "fit": 1}, "method": "One abrupt interface between two stoichiometric slabs in vacuum, at 0 K, with the film strained to the substrate. Indices are on the axes of each space group's standard setting. Each crystal was relaxed beforehand in r²SCAN+rVV10 in VASP. The learned potential PET-MAD ranked its faces and endings, and with D3 chose the arrangement, and but for magnetic metals and some other magnets set the film's thinning and inner displacements and each slab's far face, which DFT holds as they are. r²SCAN+rVV10 in our DFT code (PAW, 480 eV, dipole correction) relaxed up to 6 Å on each side of the interface, and the same atoms of each slab alone, for up to three pairs of endings. The values are those of the pair with the highest work of separation less the cost of its two cuts, which is the potential's less what the bare slabs gain in DFT. Band edges are those of the unstrained bulk crystals in HSE06, plus any spin–orbit shift from r²SCAN in VASP, lined up by the atoms' potentials in each slab's middle, and followed to the interface along any field there.", "check_against_measurements": {"summary": "The valence offsets were compared with published measurements on 103 pairs, whatever face was measured, and the conduction offsets on 40, many of them derived from measured gaps. They were 0.91 and 0.93 eV off (root mean square). Half of the valence offsets were within 0.38 eV, but 19 missed by over 1 eV, and the worst by 3.9 eV. Sorted afterwards, those with a face that is said to be made neutral by a partly filled plane, or with a warning of a field, did no better than predicting no change, and those with a gap of over 6 eV were about 1.2 eV off. The work and the dipole are unchecked. About a fifth of the library was added after this comparison: most of its magnets, ordered alloys and semimetals, every crystal of over 24 atoms, and those with Pr, Nd or a noble gas.", "properties": {"valence offset": {"bar": "missed, with a mean error in a change of 0.92 eV, against a bar of 0.35 and 1.76 for predicting no change", "least_change_taken_as_resolved": "0.95 eV"}, "conduction offset": {"bar": "missed, with a mean error in a change of 0.70 eV, against a bar of 0.35 and 1.42 for predicting no change", "least_change_taken_as_resolved": "0.95 eV"}}}, "warnings": ["Nothing tests how far the two crystals would react in time, or whether this interface could be grown. Other faces, endings or oxygen contents can give very different values."], "caution": "Some of these results are doubtful; see the notes after them.", "substrate": {"formula": "HfO2", "space_group": "Pca2_1", "lattice_lengths_A": [5.223, 5.015, 5.037], "face": "(110)", "cells_in_the_ending": 1, "outer_planes_before_relaxing": "O, Hf₂O at 0.6 Å, O₂ at 0.9 Å, HfO₃ at 2.4 Å", "on_the_relaxed_bare_face": "each element's outermost atom lies at a depth of 0.0 Å for O and 0.7 Å for Hf", "hse06_gap_eV": 6.04, "r2scan_rvv10_gap_without_spin_orbit_coupling_eV": 4.95, "spin_orbit_coupling_included": true, "bare_ionisation_energy_eV": 7.18, "bare_electron_affinity_eV": 1.13}, "film": {"formula": "BaTiO3", "space_group": "R3m", "lattice_lengths_A": [5.654, 5.654, 6.944], "face": "(11-20)", "cells_in_the_ending": 1, "outer_planes_before_relaxing": "O, BaTiO at 1.4 Å, O₂ at 2.8 Å (the cut goes through a plane of O₂, and leaves it partly filled, with O)", "on_the_relaxed_bare_face": "each element's outermost atom lies at a depth of 0.0 Å for O, 1.0 Å for Ba and 1.2 Å for Ti", "note": "The lattice lengths are the unstrained crystal's, and the bare levels the strained film's.", "hse06_gap_eV": 3.67, "r2scan_rvv10_gap_without_spin_orbit_coupling_eV": 2.6, "spin_orbit_coupling_included": true, "bare_ionisation_energy_eV": 6.96, "bare_electron_affinity_eV": 3.29}, "fit": "3 cells of BaTiO₃(11-20) on 2 of HfO₂(110), with [0001] along [1-10], in 72.9 Å² and 225 atoms; the film is strained by +4.3% and +2.9% in the plane and −1.1% along its normal", "values": {"valence_offset_eV": 0.58, "conduction_offset_eV": -1.8, "work_of_separation_J_per_m2": 2.15, "shortest_distance_across_A": 1.93, "interface_dipole_eV": 0.36, "alignment": "straddling (type I), with the lower conduction edge in BaTiO₃ and the higher valence edge in BaTiO₃"}, "standard_errors": {}, "definitions": {"valence_offset_eV": "The film's valence edge less the substrate's.", "conduction_offset_eV": "The film's conduction edge less the substrate's.", "work_of_separation_J_per_m2": "The energy to part the interface into two relaxed slabs, with the film still strained.", "shortest_distance_across_A": "The shortest distance between an atom of the substrate and one of the film.", "interface_dipole_eV": "How far joining raises the film's levels against the substrate's, from where a common vacuum level puts them."}, "search": ["the learned potential PET-MAD, with D3's dispersion, relaxed 64 placings of 2 pairs of endings, and has a work of separation of 2.21 J/m² for this one", "HfO₂ ends, before relaxing and in one cell of its face, in O, Hf₂O at 0.6 Å, O₂ at 0.9 Å, HfO₃ at 2.4 Å", "BaTiO₃ ends, before relaxing and in one cell of its face, in O, BaTiO at 1.4 Å, O₂ at 2.8 Å (the cut goes through a plane of O₂, and leaves it partly filled, with O)"], "other_endings": ["in the same DFT with HfO₂ ending in HfO₃, Hf at 0.4 Å, O at 0.9 Å, O at 1.3 Å, which ranks 0.12 J/m² behind: valence offset +0.16 eV, conduction offset −2.21 eV, dipole +0.01 eV and work of separation 1.90 J/m², with a bare ionisation energy of 7.11 eV for HfO₂ and Ti–O nearest across (its joined cell's furthest atom, of O, moved 1.35 Å; less sure, for a rearranged joined cell and the start of a reaction or of mixing)"], "bonding": "shortest distance across 1.93 Å (Ti–O, the film's atom first); contacts within 1.17 times their covalent radii and 0.7 Å of both atoms' shortest: Ti–O 2.7 per nm² at 1.93–1.95 Å, O–Hf 5.5 per nm² at 1.98–2.09 Å, Ba–O 4.1 per nm² at 2.64–3.18 Å", "structure": {"cell_A": [[0.0, 7.24, 0.0], [-10.074, 0.0, 0.0], [0.0, 0.0, 51.2]], "symbols": "O Hf Hf O O O O O O Hf Hf O O Hf Hf O O O O O O Hf Hf O O Hf Hf O O O O O O Hf Hf O O Hf Hf O O O O O O Hf Hf O O Hf Hf O O O O O O Hf Hf O O Hf Hf O O O O O O Hf Hf O O Hf Hf O O O O O O Hf Hf O O Hf Hf O O O O O O Hf Hf O O Hf Hf O O O O O O Hf Hf O O Hf Hf O O O O O O Hf Hf O O Ba Ti O O O Ba Ti O O O Ba Ti O O O Ba Ti O O O Ba Ti O O O Ba Ti O O O Ba Ti O O O Ba Ti O O O Ba Ti O O O Ba Ti O O O Ba Ti O O O Ba Ti O O O Ba Ti O O O Ba Ti O O O Ba Ti O O O Ba Ti O O O Ba Ti O O O Ba Ti O O O Ba Ti O O O Ba Ti O O O Ba Ti O O", "substrate_atoms": 120, "positions_from_the_learned_potential_A": [[-2.24, 5.45, 6.65], [-2.7, 3.59, 7.41], [-2.44, 7.22, 7.58], [-3.69, 1.65, 7.53], [-4.46, 4.34, 7.69], [-1.24, 1.6, 7.53], [-3.8, 6.78, 9.03], [-1.9, 4.02, 9.12], [-1.25, 6.71, 9.19], [-5.03, 1.33, 9.16], [-5.03, 5.0, 9.47], [-4.37, 3.06, 10.0], [-1.85, 1.6, 10.35], [-2.55, 6.93, 10.93], [-2.53, 3.37, 11.06], [-3.77, 5.21, 11.19], [-4.35, 0.7, 11.24], [-1.26, 5.07, 11.29], [-3.78, 3.04, 12.7], [-1.82, 0.19, 12.74], [-1.26, 2.92, 12.81], [-5.03, 4.74, 12.96], [-5.03, 1.25, 13.09], [-4.34, 6.54, 13.59], [-1.82, 5.05, 14.02], [-2.52, 3.11, 14.53], [-2.52, 6.85, 14.66], [-3.78, 1.43, 14.8], [-4.34, 4.16, 14.88], [-1.26, 1.32, 14.91], [-3.78, 6.51, 16.32], [-1.82, 3.67, 16.35], [-1.26, 6.39, 16.43], [-5.03, 0.98, 16.57], [-5.03, 4.72, 16.7], [-4.34, 2.78, 17.21], [-1.82, 1.28, 17.64], [-2.52, 6.58, 18.15], [-2.52, 3.08, 18.27], [-3.78, 4.91, 18.42], [-4.34, 0.39, 18.5], [-1.26, 4.79, 18.53], [-3.76, 2.74, 19.94], [-1.85, 7.11, 19.98], [-1.25, 2.71, 20.09], [-5.0, 4.42, 20.17], [-5.08, 0.9, 20.31], [-4.31, 6.24, 20.76], [-1.54, 4.81, 21.61], [-2.46, 2.79, 21.82], [-2.65, 6.61, 22.0], [-3.86, 1.21, 22.06], [-4.07, 3.98, 22.15], [-1.33, 0.99, 22.08], [-4.09, 6.31, 23.49], [-1.31, 3.02, 23.56], [-1.57, 6.41, 23.77], [-5.29, 0.62, 23.78], [-5.38, 4.62, 23.54], [-4.98, 4.55, 25.49], [-7.28, 5.45, 6.65], [-7.73, 3.59, 7.41], [-7.48, 7.22, 7.58], [-8.73, 1.65, 7.53], [-9.5, 4.34, 7.69], [-6.27, 1.6, 7.53], [-8.84, 6.78, 9.03], [-6.93, 4.02, 9.12], [-6.29, 6.71, 9.19], [-10.07, 1.33, 9.16], [-10.07, 5.0, 9.47], [-9.41, 3.06, 10.0], [-6.89, 1.6, 10.35], [-7.58, 6.93, 10.93], [-7.57, 3.37, 11.06], [-8.81, 5.21, 11.19], [-9.39, 0.7, 11.24], [-6.3, 5.07, 11.29], [-8.81, 3.04, 12.7], [-6.86, 0.19, 12.74], [-6.29, 2.92, 12.81], [-10.07, 4.74, 12.96], [-10.07, 1.25, 13.09], [-9.38, 6.54, 13.59], [-6.86, 5.05, 14.02], [-7.55, 3.11, 14.53], [-7.55, 6.85, 14.66], [-8.81, 1.43, 14.8], [-9.38, 4.16, 14.88], [-6.29, 1.32, 14.91], [-8.81, 6.51, 16.32], [-6.86, 3.67, 16.35], [-6.29, 6.39, 16.43], [-10.07, 0.98, 16.57], [-10.07, 4.72, 16.7], [-9.38, 2.78, 17.21], [-6.86, 1.28, 17.64], [-7.55, 6.58, 18.15], [-7.55, 3.08, 18.27], [-8.81, 4.91, 18.42], [-9.38, 0.39, 18.5], [-6.29, 4.79, 18.53], [-8.8, 2.8, 19.96], [-6.9, 7.04, 19.98], [-6.29, 2.63, 20.08], [-10.04, 4.46, 20.16], [-0.04, 0.96, 20.3], [-9.44, 6.29, 20.78], [-6.58, 4.71, 21.53], [-7.48, 2.76, 21.83], [-7.76, 6.54, 21.98], [-8.91, 1.29, 22.04], [-9.0, 4.16, 22.19], [-6.39, 0.88, 22.06], [-9.14, 6.61, 23.65], [-6.33, 2.8, 23.6], [-6.62, 6.16, 23.6], [-0.28, 1.07, 23.9], [-0.3, 4.89, 23.51], [-8.98, 2.07, 25.17], [-3.17, 1.88, 44.55], [-2.25, 4.29, 43.52], [-2.35, 0.94, 43.34], [-0.62, 1.71, 43.4], [-3.1, 1.78, 41.91], [-1.38, 6.5, 42.13], [-0.57, 1.91, 40.61], [-0.57, 5.66, 40.67], [-2.36, 4.19, 40.67], [-1.42, 6.59, 39.26], [-3.1, 1.77, 39.23], [-2.27, 4.33, 37.84], [-2.26, 0.82, 37.84], [-0.68, 1.76, 37.85], [-3.1, 1.77, 36.47], [-1.42, 6.6, 36.43], [-0.59, 1.92, 35.05], [-0.58, 5.65, 35.05], [-2.36, 4.18, 35.05], [-1.42, 6.59, 33.67], [-3.1, 1.77, 33.63], [-2.27, 4.33, 32.25], [-2.26, 0.82, 32.25], [-0.68, 1.76, 32.25], [-3.1, 1.76, 30.86], [-1.44, 6.59, 30.82], [-0.62, 1.89, 29.42], [-0.63, 5.63, 29.4], [-2.37, 4.19, 29.47], [-1.39, 6.5, 28.05], [-3.14, 1.97, 27.8], [-2.41, 4.4, 26.54], [-2.86, 0.85, 26.39], [-1.17, 0.96, 25.74], [-3.89, 1.54, 25.06], [-9.88, 4.29, 44.55], [-8.97, 6.7, 43.52], [-9.07, 3.35, 43.34], [-7.34, 4.13, 43.4], [-9.81, 4.19, 41.91], [-8.1, 1.68, 42.13], [-7.29, 4.32, 40.61], [-7.29, 0.83, 40.67], [-9.07, 6.6, 40.67], [-8.14, 1.77, 39.26], [-9.82, 4.18, 39.23], [-8.98, 6.75, 37.84], [-8.97, 3.24, 37.84], [-7.4, 4.18, 37.85], [-9.82, 4.18, 36.47], [-8.14, 1.77, 36.43], [-7.3, 4.33, 35.05], [-7.29, 0.82, 35.05], [-9.08, 6.59, 35.05], [-8.14, 1.77, 33.67], [-9.82, 4.18, 33.63], [-8.98, 6.75, 32.25], [-8.97, 3.24, 32.25], [-7.4, 4.18, 32.25], [-9.82, 4.13, 30.88], [-8.16, 1.75, 30.82], [-7.37, 4.4, 29.48], [-7.29, 0.87, 29.42], [-9.08, 6.55, 29.41], [-8.14, 1.79, 28.04], [-9.97, 3.99, 27.98], [-8.92, 6.86, 26.59], [-9.0, 3.47, 26.48], [-7.5, 4.48, 26.65], [-10.03, 4.6, 25.44], [-6.53, 6.7, 44.55], [-5.61, 1.87, 43.52], [-5.71, 5.77, 43.34], [-3.98, 6.54, 43.4], [-6.45, 6.6, 41.91], [-4.74, 4.09, 42.13], [-3.93, 6.74, 40.61], [-3.93, 3.25, 40.67], [-5.72, 1.78, 40.67], [-4.78, 4.18, 39.26], [-6.46, 6.6, 39.23], [-5.63, 1.92, 37.84], [-5.61, 5.65, 37.84], [-4.04, 6.59, 37.85], [-6.46, 6.59, 36.47], [-4.78, 4.18, 36.43], [-3.95, 6.75, 35.05], [-3.93, 3.24, 35.05], [-5.72, 1.76, 35.05], [-4.78, 4.18, 33.67], [-6.46, 6.6, 33.63], [-5.63, 1.92, 32.25], [-5.61, 5.65, 32.25], [-4.04, 6.59, 32.25], [-6.45, 6.6, 30.91], [-4.79, 4.19, 30.89], [-3.95, 6.8, 29.51], [-3.99, 3.32, 29.48], [-5.7, 1.83, 29.44], [-4.82, 4.32, 28.2], [-6.49, 6.66, 28.18], [-5.85, 2.39, 26.69], [-5.63, 5.91, 26.69], [-3.88, 6.59, 26.85], [-6.14, 0.05, 25.64]], "relaxed_positions_A": [[-2.24, 5.45, 6.65], [-2.7, 3.59, 7.41], [-2.44, 7.22, 7.58], [-3.69, 1.65, 7.53], [-4.46, 4.34, 7.69], [-1.24, 1.6, 7.53], [-3.8, 6.78, 9.03], [-1.9, 4.02, 9.12], [-1.25, 6.71, 9.19], [-5.03, 1.33, 9.16], [-5.03, 5.0, 9.47], [-4.37, 3.06, 10.0], [-1.85, 1.6, 10.35], [-2.55, 6.93, 10.93], [-2.53, 3.37, 11.06], [-3.77, 5.21, 11.19], [-4.35, 0.7, 11.24], [-1.26, 5.07, 11.29], [-3.78, 3.04, 12.7], [-1.82, 0.19, 12.74], [-1.26, 2.92, 12.81], [-5.03, 4.74, 12.96], [-5.03, 1.25, 13.09], [-4.34, 6.54, 13.59], [-1.82, 5.05, 14.02], [-2.52, 3.11, 14.53], [-2.52, 6.85, 14.66], [-3.78, 1.43, 14.8], [-4.34, 4.16, 14.88], [-1.26, 1.32, 14.91], [-3.78, 6.51, 16.32], [-1.82, 3.67, 16.35], [-1.26, 6.39, 16.43], [-5.03, 0.98, 16.57], [-5.03, 4.72, 16.7], [-4.34, 2.78, 17.21], [-1.82, 1.28, 17.64], [-2.52, 6.58, 18.15], [-2.52, 3.08, 18.27], [-3.78, 4.91, 18.42], [-4.34, 0.39, 18.5], [-1.26, 4.79, 18.53], [-3.75, 2.74, 19.94], [-1.86, 7.11, 19.97], [-1.25, 2.7, 20.09], [-5.0, 4.42, 20.18], [-5.07, 0.89, 20.31], [-4.32, 6.23, 20.75], [-1.55, 4.8, 21.59], [-2.46, 2.78, 21.83], [-2.66, 6.6, 22.0], [-3.86, 1.21, 22.05], [-4.08, 3.96, 22.14], [-1.33, 0.98, 22.08], [-4.12, 6.31, 23.46], [-1.32, 3.01, 23.56], [-1.61, 6.37, 23.77], [-5.31, 0.62, 23.8], [-5.4, 4.62, 23.55], [-4.97, 4.56, 25.47], [-7.28, 5.45, 6.65], [-7.73, 3.59, 7.41], [-7.48, 7.22, 7.58], [-8.73, 1.65, 7.53], [-9.5, 4.34, 7.69], [-6.27, 1.6, 7.53], [-8.84, 6.78, 9.03], [-6.93, 4.02, 9.12], [-6.29, 6.71, 9.19], [-10.07, 1.33, 9.16], [-10.07, 5.0, 9.47], [-9.41, 3.06, 10.0], [-6.89, 1.6, 10.35], [-7.58, 6.93, 10.93], [-7.57, 3.37, 11.06], [-8.81, 5.21, 11.19], [-9.39, 0.7, 11.24], [-6.3, 5.07, 11.29], [-8.81, 3.04, 12.7], [-6.86, 0.19, 12.74], [-6.29, 2.92, 12.81], [-10.07, 4.74, 12.96], [-10.07, 1.25, 13.09], [-9.38, 6.54, 13.59], [-6.86, 5.05, 14.02], [-7.55, 3.11, 14.53], [-7.55, 6.85, 14.66], [-8.81, 1.43, 14.8], [-9.38, 4.16, 14.88], [-6.29, 1.32, 14.91], [-8.81, 6.51, 16.32], [-6.86, 3.67, 16.35], [-6.29, 6.39, 16.43], [-10.07, 0.98, 16.57], [-10.07, 4.72, 16.7], [-9.38, 2.78, 17.21], [-6.86, 1.28, 17.64], [-7.55, 6.58, 18.15], [-7.55, 3.08, 18.27], [-8.81, 4.91, 18.42], [-9.38, 0.39, 18.5], [-6.29, 4.79, 18.53], [-8.8, 2.79, 19.95], [-6.91, 7.05, 19.97], [-6.29, 2.62, 20.08], [-10.04, 4.45, 20.17], [-0.04, 0.96, 20.31], [-9.45, 6.28, 20.78], [-6.59, 4.71, 21.52], [-7.47, 2.76, 21.83], [-7.77, 6.54, 21.98], [-8.91, 1.29, 22.02], [-9.02, 4.15, 22.17], [-6.39, 0.86, 22.06], [-9.17, 6.62, 23.62], [-6.35, 2.8, 23.59], [-6.66, 6.14, 23.61], [-0.29, 1.08, 23.91], [-0.3, 4.89, 23.51], [-9.0, 2.07, 25.16], [-3.18, 1.91, 44.55], [-2.27, 4.32, 43.51], [-2.37, 0.98, 43.34], [-0.64, 1.75, 43.39], [-3.11, 1.81, 41.91], [-1.4, 6.54, 42.13], [-0.59, 1.95, 40.61], [-0.59, 5.7, 40.67], [-2.37, 4.23, 40.67], [-1.44, 6.63, 39.26], [-3.12, 1.81, 39.22], [-2.28, 4.37, 37.84], [-2.27, 0.86, 37.84], [-0.7, 1.8, 37.84], [-3.12, 1.8, 36.46], [-1.44, 6.63, 36.43], [-0.6, 1.96, 35.05], [-0.59, 5.69, 35.04], [-2.38, 4.21, 35.05], [-1.44, 6.63, 33.67], [-3.12, 1.81, 33.63], [-2.28, 4.37, 32.25], [-2.27, 0.86, 32.25], [-0.7, 1.8, 32.25], [-3.11, 1.79, 30.84], [-1.45, 6.63, 30.82], [-0.63, 1.91, 29.42], [-0.63, 5.66, 29.42], [-2.37, 4.21, 29.46], [-1.38, 6.51, 28.05], [-3.14, 1.99, 27.78], [-2.4, 4.43, 26.57], [-2.87, 0.86, 26.38], [-1.18, 0.92, 25.73], [-3.91, 1.55, 25.05], [-9.9, 4.33, 44.55], [-8.99, 6.74, 43.51], [-9.09, 3.39, 43.34], [-7.35, 4.16, 43.39], [-9.83, 4.23, 41.91], [-8.11, 1.71, 42.13], [-7.31, 4.36, 40.61], [-7.3, 0.87, 40.67], [-9.09, 6.64, 40.67], [-8.16, 1.8, 39.26], [-9.83, 4.22, 39.22], [-9.0, 6.78, 37.84], [-8.99, 3.27, 37.84], [-7.41, 4.21, 37.84], [-9.83, 4.22, 36.46], [-8.15, 1.81, 36.43], [-7.32, 4.37, 35.05], [-7.31, 0.86, 35.04], [-9.09, 6.63, 35.05], [-8.16, 1.8, 33.67], [-9.83, 4.22, 33.63], [-9.0, 6.78, 32.25], [-8.99, 3.27, 32.25], [-7.41, 4.21, 32.25], [-9.83, 4.16, 30.86], [-8.17, 1.79, 30.81], [-7.38, 4.42, 29.48], [-7.3, 0.89, 29.42], [-9.08, 6.58, 29.41], [-8.15, 1.8, 28.02], [-9.97, 3.99, 27.97], [-8.92, 6.87, 26.61], [-9.0, 3.46, 26.49], [-7.5, 4.48, 26.65], [-10.02, 4.61, 25.44], [-6.54, 6.74, 44.55], [-5.63, 1.91, 43.51], [-5.73, 5.8, 43.34], [-3.99, 6.58, 43.39], [-6.47, 6.64, 41.91], [-4.75, 4.13, 42.13], [-3.95, 6.78, 40.61], [-3.95, 3.28, 40.67], [-5.73, 1.82, 40.67], [-4.8, 4.22, 39.26], [-6.47, 6.63, 39.22], [-5.64, 1.96, 37.84], [-5.63, 5.69, 37.84], [-4.05, 6.63, 37.84], [-6.48, 6.63, 36.46], [-4.79, 4.22, 36.43], [-3.96, 6.78, 35.05], [-3.95, 3.27, 35.04], [-5.73, 1.8, 35.05], [-4.8, 4.22, 33.67], [-6.47, 6.63, 33.63], [-5.64, 1.96, 32.25], [-5.63, 5.69, 32.25], [-4.05, 6.63, 32.25], [-6.47, 6.64, 30.89], [-4.8, 4.23, 30.88], [-3.96, 6.83, 29.51], [-3.99, 3.35, 29.48], [-5.72, 1.86, 29.43], [-4.82, 4.34, 28.19], [-6.49, 6.67, 28.17], [-5.85, 2.39, 26.71], [-5.64, 5.91, 26.71], [-3.88, 6.6, 26.85], [-6.14, 0.05, 25.64]], "largest_force_eV_per_A": 0.038}, "notes_on_the_results": {"warnings": ["In the slab of BaTiO₃, the elements' potentials have shifted from the bulk's by amounts that differ by 0.56 eV, and their mean places its edges.", "BaTiO₃'s bare levels, and so the dipole, are those of its partly filled plane, and may be far from a real surface's. So may the line-up, where the crystals hardly bond.", "The joined cell has rearranged, moving an atom of O in HfO₂ by 2.4 Å and an atom of O in BaTiO₃ by 1.4 Å, and another search could end elsewhere.", "The crystals have begun to react or mix, and the values include that. These atoms have lost at least half of their shortest bonds to their own crystal, and are bonded to the other: 2 O of HfO₂ (from Hf to Ti)."]}, "run_times": ["structure search with the learned potential PET-MAD and D3 (225 atoms): 1,077 s on 16 vCPUs (AMD EPYC).", "r²SCAN+rVV10 potentials and edges of a bulk crystal in our DFT code, 2 runs (5 to 12 atoms): 8 to 10 s each on 16 vCPUs (Intel Xeon).", "HSE06 band edges of a bulk crystal in our DFT code, 2 runs (5 to 12 atoms): 6 to 11 s each on 16 vCPUs (AMD EPYC).", "r²SCAN+rVV10 relaxation of a slab in our DFT code, 5 runs (105 to 225 atoms): 54 to 868 s each on 16 vCPUs (AMD EPYC, Intel Xeon).", "r²SCAN+rVV10 single point of a slab in our DFT code, 5 runs (105 to 225 atoms): 47 to 474 s each on 16 vCPUs (AMD EPYC, Intel Xeon)."]}